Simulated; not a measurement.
{"material": "P4/mmm FePd(001) on Pm-3m TlCl(100)", "family": "metals on semiconductors and insulators", "design": {"substrate": "TlCl", "film": "FePd", "fit": 1}, "method": "One abrupt interface between two stoichiometric slabs in vacuum, at 0 K, with the film strained to the substrate. Indices are on the axes of each space group's standard setting. Each crystal was relaxed beforehand in r²SCAN+rVV10 in VASP. The learned potential PET-MAD ranked its faces and endings, and with D3 chose the arrangement, and but for magnetic metals and some other magnets set the film's thinning and inner displacements and each slab's far face, which DFT holds as they are. r²SCAN+rVV10 in our DFT code (PAW, 480 eV, dipole correction) relaxed up to 6 Å on each side of the interface, and the same atoms of each slab alone, for up to three pairs of endings. The values are those of the pair with the highest work of separation less the cost of its two cuts, which is the potential's less what the bare slabs gain in DFT. Band edges are those of the unstrained bulk crystals in HSE06, plus any spin–orbit shift, lined up by the atoms' potentials in each slab's middle, and followed to the interface along any field there. The spin–orbit shifts of TlCl are HSE06's own, on that build. They're how far the whole zone's edges move, against the mean potential, when the coupling is turned on.", "check_against_measurements": {"summary": "The barriers were compared with published measurements on 249 pairs, whatever face was measured and with a pair's two barriers related by its measured gap, and were 0.45 eV off for electrons and 0.53 for holes (root mean square), with the largest misses on wide gaps. Their differences between two substrates under one metal beat predicting none, though for electrons only narrowly without the gaps of over 5 eV, but those between two metals on one substrate didn't: they were 0.44 eV off against 0.38, though 70% of those measured at 0.2 eV or more had the right sign. The works were compared with those of 62 pairs, mostly from liquid drops on ceramics or glass and then raised by 28% (the median by which the solid metals' calculated surface energies exceed their liquids' measured surface tensions), and were 0.76 J/m² too high on average, most of all on nitrides, SiC and diamond, and their differences were worse than predicting none (1.04 against 0.54 J/m²). The dipole is unchecked. Where two metals' barriers were calculated to differ by 0.65 eV or more, the measured difference was typically a third of that, so a ranking of metals is the calculation's, and may not hold in real contacts. The 25 electron barriers that were calculated at 0.6 eV or less, with 1.5 eV or more for holes, were 0.5 eV too low on average. About a fifth of the library was added after this comparison: most of its magnets, ordered alloys and semimetals, every crystal of over 24 atoms, and those with Pr, Nd or a noble gas. Eleven electron barriers with those metals, seven of them Cr's, were then 0.77 eV off, or 0.43 without Cr on BN, which was 2.2 eV too low. Three more were stopped unfinished.", "properties": {"electron barrier": {"bar": "missed, with an error in a change of substrate of 0.63 eV, against a bar of 0.40 and 1.31 for predicting no change", "least_change_taken_as_resolved": "0.65 eV"}, "hole barrier": {"bar": "missed, with an error in a change of substrate of 0.80 eV, against a bar of 0.40 and 1.71 for predicting no change", "least_change_taken_as_resolved": "0.8 eV"}}, "failed": {"a barrier's change between two metals on one substrate": "an error of 0.44 eV, against a bar of 0.40 and 0.38 for predicting no change", "work of separation": "an error in a change of 1.04 J/m², against a bar of 0.45 and 0.54 for predicting no change"}}, "known_limit": "Against measurements of liquid metals on crystals with a gap, this method's works of separation did worse than predicting no change. They are those of ideal, clean faces, and can be many times the measured ones, above all on diamond, SiC and nitrides.", "warnings": ["r²SCAN often makes a magnetic metal's moments too large, as it may FePd's.", "Nothing tests how far the two crystals would react in time, or whether this interface could be grown. Other faces, endings or oxygen contents can give very different values."], "caution": "Some of these results are doubtful; see the notes after them.", "substrate": {"formula": "TlCl", "space_group": "Pm-3m", "lattice_lengths_A": [3.796, 3.796, 3.796], "face": "(100)", "cells_in_the_ending": 2, "outer_planes_before_relaxing": "Tl, Cl₂ at 1.9 Å", "on_the_relaxed_bare_face": "each element's outermost atom lies at a depth of 0.0 Å for Tl and 1.5 Å for Cl", "hse06_gap_eV": 2.22, "r2scan_rvv10_gap_without_spin_orbit_coupling_eV": 2.37, "spin_orbit_coupling_included": true, "bare_ionisation_energy_eV": 5.14, "bare_electron_affinity_eV": 2.92}, "film": {"formula": "FePd", "space_group": "P4/mmm", "lattice_lengths_A": [2.7, 2.7, 3.721], "face": "(001)", "cells_in_the_ending": 1, "outer_planes_before_relaxing": "Pd, Fe at 1.9 Å", "on_the_relaxed_bare_face": "each element's outermost atom lies at a depth of 0.0 Å for Pd and 1.8 Å for Fe", "note": "The lattice lengths are the unstrained crystal's, and the bare levels the strained film's.", "bare_work_function_eV": 4.66}, "fit": "4 cells of FePd(001) on 2 of TlCl(100), with [010] along [011], in 28.8 Å² and 52 atoms; the film is strained by −0.6% and −0.6% in the plane and +0.6% along its normal", "values": {"electron_barrier_eV": 0.85, "hole_barrier_eV": 1.37, "work_of_separation_J_per_m2": 0.7, "shortest_distance_across_A": 2.93, "interface_dipole_eV": 0.9}, "standard_errors": {}, "definitions": {"electron_barrier_eV": "The substrate's conduction edge less the Fermi level.", "hole_barrier_eV": "The Fermi level less the substrate's valence edge.", "work_of_separation_J_per_m2": "The energy to part the interface into two relaxed slabs, with the film still strained.", "shortest_distance_across_A": "The shortest distance between an atom of the substrate and one of the film.", "interface_dipole_eV": "How far joining raises the film's levels against the substrate's, from where a common vacuum level puts them."}, "search": ["the learned potential PET-MAD, with D3's dispersion, relaxed 32 placings of 2 pairs of endings, and has a work of separation of 0.74 J/m² for this one", "TlCl(100) is made neutral by a partly filled outer plane, and ends, before relaxing and in 2 cells of its face, in Tl, Cl₂ at 1.9 Å", "FePd ends, before relaxing and in one cell of its face, in Pd, Fe at 1.9 Å", "the potential has no spin, and was given Cr in place of Fe", "in the search, magnetic FePd kept its bulk's structure throughout"], "other_endings": ["in the same DFT with FePd ending in Fe, Pd at 1.9 Å, which ranks 0.12 J/m² behind: electron barrier 0.47 eV, hole barrier 1.75 eV, dipole +1.09 eV and work of separation 0.64 J/m², with a bare work function of 4.47 eV for FePd and Fe–Tl nearest across (its joined cell's furthest atom, of Tl, moved 0.55 Å)"], "bonding": "shortest distance across 2.93 Å (Pd–Tl, the film's atom first); contacts within 1.17 times their covalent radii and 0.7 Å of both atoms' shortest: Pd–Tl 13.9 per nm² at 2.93–2.94 Å", "magnetism": ["bulk FePd is ferromagnetic, with 3.2 µB on Fe and 3.5 µB for each formula unit, which came lowest from 6 collinear starts in VASP's r²SCAN before it was relaxed, by 87 meV for each magnetic atom; longer and non-collinear orders weren't tried, and the real crystal's may differ", "in our DFT code's spheres, which differ from VASP's, its magnetic atoms nearest the interface have 3.3 µB on Fe, against 3.3 µB on Fe at the bare face; inside the slab they have 3.2 µB on Fe", "with spins started as in the bulk, the joined cell has 55.8 µB, and its parts 55.7"], "moments_of_the_structures_atoms_bohr_magnetons": [0.0, 0.0, 0.0, 0.0, 0.0, 0.0, 0.0, 0.0, 0.0, 0.0, 0.0, 0.0, 0.0, 0.0, 0.0, 0.0, 0.0, 0.0, 0.0, 0.0, 3.28, 0.37, 3.24, 0.37, 3.23, 0.38, 3.26, 0.27, 3.29, 0.37, 3.25, 0.37, 3.24, 0.38, 3.28, 0.27, 3.29, 0.37, 3.25, 0.37, 3.24, 0.38, 3.28, 0.27, 3.28, 0.37, 3.24, 0.37, 3.23, 0.38, 3.29, 0.27], "structure": {"cell_A": [[3.796, 3.796, 0.0], [-3.796, 3.796, 0.0], [0.0, 0.0, 48.0]], "symbols": "Tl Cl Cl Tl Tl Cl Cl Tl Tl Cl Cl Tl Tl Cl Cl Tl Tl Cl Cl Tl Fe Pd Fe Pd Fe Pd Fe Pd Fe Pd Fe Pd Fe Pd Fe Pd Fe Pd Fe Pd Fe Pd Fe Pd Fe Pd Fe Pd Fe Pd Fe Pd", "substrate_atoms": 20, "positions_from_the_learned_potential_A": [[-3.79, 3.79, 7.25], [-1.9, 5.69, 8.74], [-1.89, 1.91, 8.75], [3.79, 3.8, 10.97], [0.0, 3.8, 10.43], [-1.9, 5.69, 12.64], [1.9, 5.69, 12.64], [0.0, 0.0, 14.54], [-0.0, 3.8, 14.54], [-1.9, 5.69, 16.44], [1.9, 5.69, 16.44], [0.0, 0.0, 18.34], [-0.0, 3.8, 18.34], [1.9, 1.9, 20.25], [1.89, 5.69, 20.26], [3.79, 3.79, 22.41], [-0.01, 3.79, 21.93], [1.88, 1.9, 24.11], [1.89, 5.69, 24.1], [-0.02, 3.78, 25.44], [-0.01, 7.56, 40.75], [-1.91, 3.77, 38.88], [-0.01, 7.56, 37.0], [-1.91, 3.77, 35.13], [-0.01, 7.56, 33.26], [-1.91, 3.77, 31.39], [-0.01, 7.56, 29.51], [-1.91, 3.77, 27.64], [-1.91, 5.67, 40.75], [-0.01, 5.67, 38.88], [-1.91, 5.67, 37.0], [-0.01, 5.67, 35.13], [-1.91, 5.67, 33.26], [-0.01, 5.67, 31.39], [-1.91, 5.67, 29.51], [-0.01, 5.67, 27.64], [1.88, 5.67, 40.75], [-0.01, 1.87, 38.88], [1.88, 5.67, 37.0], [-0.01, 1.87, 35.13], [1.88, 5.67, 33.26], [-0.01, 1.87, 31.39], [1.88, 5.67, 29.51], [-0.01, 1.87, 27.64], [-0.01, 3.77, 40.75], [1.88, 3.77, 38.88], [-0.01, 3.77, 37.0], [1.88, 3.77, 35.13], [-0.01, 3.77, 33.26], [1.88, 3.77, 31.39], [-0.01, 3.77, 29.51], [1.88, 3.77, 27.64]], "relaxed_positions_A": [[-3.79, 3.79, 7.25], [-1.9, 5.69, 8.74], [-1.89, 1.91, 8.75], [3.79, 3.8, 10.97], [0.0, 3.8, 10.43], [-1.9, 5.69, 12.64], [1.9, 5.69, 12.64], [0.0, 0.0, 14.54], [0.0, 3.8, 14.54], [-1.9, 5.69, 16.44], [1.9, 5.69, 16.44], [0.0, 0.0, 18.34], [0.0, 3.8, 18.34], [1.9, 1.89, 20.24], [1.9, 5.69, 20.23], [3.79, 3.79, 22.41], [-0.0, 3.79, 21.92], [1.9, 1.89, 24.07], [1.89, 5.69, 24.07], [-0.01, 3.78, 25.44], [-0.02, 7.56, 40.72], [-1.92, 3.77, 38.85], [-0.02, 7.56, 36.98], [-1.92, 3.77, 35.11], [-0.02, 7.56, 33.23], [-1.92, 3.77, 31.38], [-0.02, 7.56, 29.49], [-1.92, 3.77, 27.67], [-1.92, 5.66, 40.72], [-0.02, 5.66, 38.85], [-1.92, 5.66, 36.98], [-0.02, 5.66, 35.11], [-1.92, 5.66, 33.23], [-0.02, 5.66, 31.38], [-1.92, 5.66, 29.5], [-0.02, 5.67, 27.67], [1.88, 5.66, 40.72], [-0.02, 1.87, 38.85], [1.88, 5.66, 36.98], [-0.02, 1.87, 35.11], [1.88, 5.66, 33.23], [-0.02, 1.87, 31.38], [1.88, 5.66, 29.5], [-0.02, 1.86, 27.67], [-0.02, 3.77, 40.72], [1.88, 3.77, 38.85], [-0.02, 3.77, 36.98], [1.88, 3.77, 35.11], [-0.02, 3.77, 33.23], [1.88, 3.77, 31.38], [-0.02, 3.76, 29.48], [1.89, 3.77, 27.67]], "largest_force_eV_per_A": 0.02}, "notes_on_the_results": {"warnings": ["TlCl's bare levels, and so the dipole, are those of its partly filled plane, and may be far from a real surface's. So may the line-up, where the crystals hardly bond.", "The comparison with measurements had no search of the whole zone, and took every spin–orbit shift from r²SCAN, so it doesn't test how the edges of TlCl are found here."]}, "run_times": ["structure search with the learned potential PET-MAD and D3 (52 atoms): 128 s on 16 vCPUs (AMD EPYC).", "r²SCAN+rVV10 potentials and edges of a bulk crystal in our DFT code (2 atoms): 4 s on 16 vCPUs (AMD EPYC).", "HSE06 band edges of a bulk crystal in our DFT code (2 atoms): 4 s on 16 vCPUs (AMD EPYC).", "r²SCAN+rVV10 relaxation of a slab in our DFT code, 6 runs (20 to 52 atoms): 70 to 2,723 s each on 16 vCPUs (AMD EPYC, Intel Xeon).", "r²SCAN+rVV10 single point of a slab in our DFT code, 5 runs (20 to 52 atoms): 12 to 239 s each on 16 vCPUs (AMD EPYC, Intel Xeon).", "HSE06 band edges of TlCl, at listed points and over the zone, in our DFT code (2 atoms): 6 s on 16 vCPUs (AMD EPYC).", "HSE06 band edges of TlCl over the zone, without and with spin–orbit coupling, each started from r²SCAN, in our DFT code (2 atoms): 19 s on 16 vCPUs (Intel Xeon)."]}